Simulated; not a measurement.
{"series": "The wires of RhSi (B20) along [100]", "what_changes": "the diameter, and with it the cross-section's shape and any surplus element", "about": "These values are gathered from the members' own records, and the series may have further members that aren't given here. A pair of members is compared in the methods that have both. The methods disagree on it if two put it in opposite orders, each by more than any stated margin, and it's otherwise too close to tell if one is within that margin. Signs are counted likewise. A percentage is null where the mean size is within the margin. Agreement between methods doesn't show that they're right.", "quantities": [{"quantity": "the ballistic conductance per area along [100], in 1/(fΩ m²)", "methods_and_checks": [{"for": ["0.46 nm, of Rh3Si3", "0.59 nm, of Rh5Si5", "0.84 nm, of Rh10Si10", "1.06 nm, of Rh16Si16", "1.15 nm, of Rh19Si19"], "about": "Plane-wave DFT in VASP, for perfect, free-standing cuts through the crystal, relaxed in r²SCAN in their shortest repeat, and scaled to each other method's lattice. PBEsol+SOC has spin–orbit coupling. Sizes are nominal. The ballistic conductance counts the open channels at 300 K, and isn't a resistivity. It hasn't been checked against measurements."}, {"for": ["1.69 nm, of Rh41Si41"], "about": "Plane-wave DFT in VASP, for perfect, free-standing cuts through the crystal, relaxed in r²SCAN in their shortest repeat, and scaled to each other method's lattice. Sizes are nominal. The ballistic conductance counts the open channels at 300 K, and isn't a resistivity. It hasn't been checked against measurements."}], "members": [{"member": "0.46 nm, of Rh3Si3", "note": "An atom moved by 0.9 Å from the ideal cut, so this has partly rebuilt itself, and may no longer have the named faces or the crystal's packing.", "r²SCAN": 1.41, "PBEsol": 1.42, "RPBE": 1.38, "PBEsol+SOC": 1.42}, {"member": "0.59 nm, of Rh5Si5", "note": "An atom moved by 1.4 Å from the ideal cut, so this has partly rebuilt itself, and may no longer have the named faces or the crystal's packing.", "r²SCAN": 0.283, "PBEsol": 0.284, "RPBE": 0.276, "PBEsol+SOC": 0.284}, {"member": "0.84 nm, of Rh10Si10", "r²SCAN": 0.355, "PBEsol": 0.349, "RPBE": 0.332, "PBEsol+SOC": 0.349}, {"member": "1.06 nm, of Rh16Si16", "r²SCAN": 0.259, "PBEsol": 0.256, "RPBE": 0.251, "PBEsol+SOC": 0.256}, {"member": "1.15 nm, of Rh19Si19", "r²SCAN": 0.285, "PBEsol": 0.278, "RPBE": 0.283, "PBEsol+SOC": 0.277}, {"member": "1.69 nm, of Rh41Si41", "note": "An atom moved by 1.0 Å from the ideal cut, so this has partly rebuilt itself, and may no longer have the named faces or the crystal's packing.", "r²SCAN": 0.0945, "PBEsol": 0.0996, "RPBE": 0.0959}], "agreement": {"margin": 0.003, "all methods": {"on_each_member's_sign": {"agree": 6, "disagree": 0}, "on_each_pair's_order": {"agree": 14, "disagree": 1}}, "PBEsol against r²SCAN": {"on_each_member's_sign": {"agree": 6, "disagree": 0}, "on_each_pair's_order": {"agree": 14, "disagree": 0, "too_close_to_tell": 1}, "mean_difference": 1.67e-05, "mean_absolute_difference_as_percent_of_the_mean_size": 1.2, "mean_absolute_difference_in_changes_between_members_as_percent_of_their_mean_size": 1.8}, "RPBE against r²SCAN": {"on_each_member's_sign": {"agree": 6, "disagree": 0}, "on_each_pair's_order": {"agree": 14, "disagree": 0, "too_close_to_tell": 1}, "mean_difference": -0.0114, "mean_absolute_difference_as_percent_of_the_mean_size": 2.7, "mean_absolute_difference_in_changes_between_members_as_percent_of_their_mean_size": 3.2}, "PBEsol+SOC against r²SCAN": {"on_each_member's_sign": {"agree": 5, "disagree": 0}, "on_each_pair's_order": {"agree": 9, "disagree": 0, "too_close_to_tell": 1}, "mean_difference": -0.0012, "mean_absolute_difference_as_percent_of_the_mean_size": 1.1, "mean_absolute_difference_in_changes_between_members_as_percent_of_their_mean_size": 1.8}}}, {"quantity": "the excess energy over the bulk and any surplus element, for the nominal surface, in J/m²", "methods_and_checks": [{"for": ["0.46 nm, of Rh3Si3", "0.59 nm, of Rh5Si5", "0.84 nm, of Rh10Si10", "1.06 nm, of Rh16Si16", "1.15 nm, of Rh19Si19"], "about": "Plane-wave DFT in VASP, for perfect, free-standing cuts through the crystal, relaxed in r²SCAN in their shortest repeat, and scaled to each other method's lattice. PBEsol+SOC has spin–orbit coupling. Sizes are nominal. The ballistic conductance counts the open channels at 300 K, and isn't a resistivity. It hasn't been checked against measurements."}, {"for": ["1.69 nm, of Rh41Si41"], "about": "Plane-wave DFT in VASP, for perfect, free-standing cuts through the crystal, relaxed in r²SCAN in their shortest repeat, and scaled to each other method's lattice. Sizes are nominal. The ballistic conductance counts the open channels at 300 K, and isn't a resistivity. It hasn't been checked against measurements."}], "members": [{"member": "0.46 nm, of Rh3Si3", "note": "An atom moved by 0.9 Å from the ideal cut, so this has partly rebuilt itself, and may no longer have the named faces or the crystal's packing.", "r²SCAN": 1.87, "PBEsol": 2.08, "RPBE": 1.49}, {"member": "0.59 nm, of Rh5Si5", "note": "An atom moved by 1.4 Å from the ideal cut, so this has partly rebuilt itself, and may no longer have the named faces or the crystal's packing.", "r²SCAN": 1.64, "PBEsol": 1.9, "RPBE": 1.31}, {"member": "0.84 nm, of Rh10Si10", "r²SCAN": 1.79, "PBEsol": 2.0, "RPBE": 1.43}, {"member": "1.06 nm, of Rh16Si16", "r²SCAN": 1.73, "PBEsol": 1.94, "RPBE": 1.39}, {"member": "1.15 nm, of Rh19Si19", "r²SCAN": 1.78, "PBEsol": 1.98, "RPBE": 1.43}, {"member": "1.69 nm, of Rh41Si41", "note": "An atom moved by 1.0 Å from the ideal cut, so this has partly rebuilt itself, and may no longer have the named faces or the crystal's packing.", "r²SCAN": 1.78, "PBEsol": 1.98, "RPBE": 1.44}], "agreement": {"margin": 0.03, "all methods": {"on_each_member's_sign": {"agree": 6, "disagree": 0}, "on_each_pair's_order": {"agree": 12, "disagree": 0, "too_close_to_tell": 3}}, "PBEsol against r²SCAN": {"on_each_member's_sign": {"agree": 6, "disagree": 0}, "on_each_pair's_order": {"agree": 12, "disagree": 0, "too_close_to_tell": 3}, "mean_difference": 0.215, "mean_absolute_difference_as_percent_of_the_mean_size": 12.2, "mean_absolute_difference_in_changes_between_members_as_percent_of_their_mean_size": 24.8}, "RPBE against r²SCAN": {"on_each_member's_sign": {"agree": 6, "disagree": 0}, "on_each_pair's_order": {"agree": 12, "disagree": 0, "too_close_to_tell": 3}, "mean_difference": -0.35, "mean_absolute_difference_as_percent_of_the_mean_size": 19.8, "mean_absolute_difference_in_changes_between_members_as_percent_of_their_mean_size": 24.1}}}]}